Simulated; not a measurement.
{"series": "Pairs of O on a site of C with a defect on a site of C in 3C-SiC, at the charge +2", "what_changes": "the partner", "about": "These values are gathered from the members' own records, and the series may have further members that aren't given here. A pair of members is compared in the methods that have both. The methods disagree on it if two put it in opposite orders, each by more than any stated margin, and it's otherwise too close to tell if one is within that margin. Signs are counted likewise. A percentage is null where the mean size is within the margin. Agreement between methods doesn't show that they're right.", "quantities": [{"quantity": "the relaxation volume with the Fermi level tied to the conduction band's edge, in Å³", "methods_and_checks": ["Plane-wave PAW DFT, from supercells' stresses, with each method on its own lattice. Against measurements, and as a share of their mean size, HSE06 missed the volumes of 12 dopants in Si, Ge, GaAs and diamond by 20% on average, the pressure shifts of 16 levels in Si, Ge, GaAs and InP by 19%, and the traceless dipoles of 6 defects in Si and diamond by 26%, with every clear sign right. Most of those levels' shifts are largely the band's own. No other host was checked, and so no oxide or nitride."], "members": [{"member": "O on a site of C", "HSE06": 0.3, "DD-r²SCAN": 0.3, "r²SCAN": 0.5}, {"member": "a vacancy of C", "HSE06": -2.8, "DD-r²SCAN": -2.5, "r²SCAN": -2.4}], "agreement": {"margin": 0.7, "all methods": {"on_each_member's_sign": {"agree": 1, "disagree": 0, "too_close_to_tell": 1}, "on_each_pair's_order": {"agree": 1, "disagree": 0}}, "DD-r²SCAN against HSE06": {"on_each_member's_sign": {"agree": 1, "disagree": 0, "too_close_to_tell": 1}, "on_each_pair's_order": {"agree": 1, "disagree": 0}, "mean_difference": 0.15, "mean_absolute_difference_as_percent_of_the_mean_size": 9.7, "mean_absolute_difference_in_changes_between_members_as_percent_of_their_mean_size": 9.7}, "r²SCAN against HSE06": {"on_each_member's_sign": {"agree": 1, "disagree": 0, "too_close_to_tell": 1}, "on_each_pair's_order": {"agree": 1, "disagree": 0}, "mean_difference": 0.3, "mean_absolute_difference_as_percent_of_the_mean_size": 19.4, "mean_absolute_difference_in_changes_between_members_as_percent_of_their_mean_size": 6.5}}}]}